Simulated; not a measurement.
{"formula": "Ca3La4O9", "space_group": "R3", "property": "band gap", "method": {"name": "HSE06, without phonons or spin–orbit coupling, but for the values that name the coupling", "program": "dft"}, "caution": "The crystal's structure or ground state is in some doubt; see the notes after the results.", "values": {"band_gap_eV": 4.92, "gap_type": "direct", "valence_top_at": "Γ", "conduction_bottom_at": "Γ", "least_direct_gap_eV": 4.92, "band_gap_with_spin_orbit_eV": 4.89}, "structure": {"cell": {"a": 6.029, "c": 26.612}, "sites": [["Ca", "3a", 0, 0, 0], ["Ca", "3a", 0, 0, 0.1808], ["Ca", "3a", 0, 0, 0.5635], ["La", "3a", 0, 0, 0.3064], ["La", "3a", 0, 0, 0.4365], ["La", "3a", 0, 0, 0.7376], ["La", "3a", 0, 0, 0.8722], ["O", "9b", 0.0229, 0.6668, 0.036], ["O", "9b", 0.0269, 0.3381, 0.9225], ["O", "9b", 0.0233, 0.6948, 0.4857]], "relaxed_in": "r²SCAN", "starting_structure": "a guess, made by putting other elements into a known structure and scaling its cell"}, "ground_state": {"method": "r²SCAN", "program": "dft", "energy_above_hull_meV_per_atom": 186, "band_gap_eV": 3.85, "magnetic_order": "none"}, "notes_on_the_results": {"notes": ["The gap with spin–orbit coupling is HSE06's, less the 0.03 eV that the coupling takes from the gap in r²SCAN on this structure.", "The remaining notes are on the crystal's structure and ground state.", "The crystal's relaxation moved far from the starting structure."], "on_the_method": {"known_error": "In our tests on crystals other than halides to which it gave 4 to 6 eV, HSE06 missed 14 measured band gaps by 0.4 eV on average, nearly always too narrow, and 28 edges of absorption by as much, either way."}}, "run_times": {"this_property": ["HSE06 single point with band energies (16 atoms, 25 k-points, bands at 2 k-points): 23 s on 16 vCPUs (AMD EPYC).", "r²SCAN+SOC single point with band energies (16 atoms, 32 k-points, with a search for the band edges over many further k-points): 42 s on 16 vCPUs (AMD EPYC).", "Together these used 17 vCPU-minutes.", "Of these, the runs added for a study of the band edges with spin–orbit coupling (methods run: r²SCAN+SOC) used 11 vCPU-minutes.", "A calculation may also rest on runs that weren't added for it."]}}